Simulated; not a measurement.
{"formula": "Pr6RhBr10", "space_group": "P-1", "property": "magnetic ground state among collinear orders", "method": {"name": "r²SCAN+rVV10", "program": "our DFT code", "known_error": "On insulators without a U in our tests, it told rightly whether a magnet has a net moment or is an antiferromagnet in 124 of 135, missed measured ordered moments by 0.4 μB on average, and gave an order to 9 of 22 that really have none. Its competing phases and elements may have used any of our builds. Put on one zero, their energies agreed within 0.13 meV per atom in nine of ten, but about one magnetic run in fifty ended in another state."}, "notes": ["The moments are spins alone, and a site's is that within a sphere whose radius is about 0.4 of its atom's shortest bond.", "A label such as Pr1 counts that element's sites, in the structure's order.", "Pr is calculated as trivalent, with its 4f electrons held in the core, so their moment and levels are left out. Its PAW file is pslibrary's, regenerated with an added f projector that was set by agreement with VASP."], "caution": "Some of these results are doubtful; see the notes after them.", "values": {"magnetic_order_without_4f_moments": "antiferromagnetic", "kind_of_order_is_decided_in_this_method": true, "net_moment_without_4f_moments_μB_per_formula_unit": 0.0, "site_moments_without_4f_moments_μB": {"Pr1": [0.05, -0.05], "Pr2": [0.05, -0.05], "Pr3": [0.05, -0.05], "Rh": [0.07, -0.07], "Br1": [0.01, -0.01], "Br4": [0.01, -0.01]}, "list_of_orders": [{"order": "spins opposed in all of the Pr1–Rh pairs at 2.74 Å, all of the Pr2–Pr2 pairs at 4.47 Å, all of the Pr1–Pr1 pairs at 4.62 Å, all of the Pr1–Pr3 pairs at 4.63 Å, all of the Pr2–Pr3 pairs at 6.08 Å, all of the Pr1–Pr2 pairs at 6.10 Å and all at 6.18 Å", "energy_meV_per_magnetic_atom": -0.3}, {"order": "the ground state's order (spins opposed in all of the Pr1–Rh pairs at 2.74 Å, all of the Pr2–Pr2 pairs at 4.47 Å, none of the Pr1–Pr1 pairs at 4.62 Å, all of the Pr1–Pr3 pairs at 4.63 Å, all of the Pr2–Pr3 pairs at 6.08 Å, none of the Pr1–Pr2 pairs at 6.10 Å and all at 6.18 Å)", "energy_meV_per_magnetic_atom": -0.3}, {"order": "spins opposed in all of the Pr1–Rh pairs at 2.74 Å, none of the Pr2–Pr2 pairs at 4.47 Å, none of the Pr1–Pr1 pairs at 4.62 Å, all of the Pr1–Pr3 pairs at 4.63 Å, none of the Pr2–Pr3 pairs at 6.08 Å, none of the Pr1–Pr2 pairs at 6.10 Å and all at 6.18 Å", "energy_meV_per_magnetic_atom": -0.2}, {"order": "parallel spins", "energy_meV_per_magnetic_atom": 0}]}, "structure": {"cell": {"a": 7.589, "b": 9.466, "c": 9.382, "alpha": 110.26, "beta": 107.5, "gamma": 97.42}, "sites": [["Pr", "2i", 0.0194, 0.9008, 0.6952], ["Pr", "2i", 0.1288, 0.7445, 0.0445], ["Pr", "2i", 0.3838, 0.1946, 0.1538], ["Rh", "1a", 0, 0, 0], ["Br", "2i", 0.0953, 0.8261, 0.3711], ["Br", "2i", 0.1828, 0.631, 0.7232], ["Br", "2i", 0.2702, 0.4587, 0.0785], ["Br", "2i", 0.3826, 0.2823, 0.4826], ["Br", "2i", 0.4449, 0.0823, 0.8213]], "relaxed_in": "r²SCAN+rVV10", "starting_structure": "a guess, made by putting other elements into another crystal's structure, and relaxing or resizing it with learned potentials"}, "ground_state": {"method": "r²SCAN+rVV10", "program": "our DFT code", "energy_above_hull_meV_per_atom": 20}, "notes_on_the_results": {"notes": ["By their coarse meshes of k-points, the list's energies can be several meV off.", "Spins are opposed in all of the Pr1–Rh pairs at 2.74 Å and in all of the Pr2–Rh pairs at 2.84 Å. The pairs that Br bridges at over 140° are Pr–Br–Pr at 6.08 Å (171°) and 6.18 Å (178°), all opposed; and Pr–Br–Pr at 6.10 Å (175°), all parallel. Each spin is spread over several atoms or lies between them. The spin density's absolute value adds up to 1.28 μB per formula unit, and the moments within atomic spheres, without their signs, to 0.41. The state that counts as parallel spins has a net moment of 1.00 μB per formula unit.", "This is the lowest state found from 23 collinear starts. The list's distances and energies, per Pr or Rh atom, are from rougher runs with fewer k-points, on the structure relaxed from parallel spins. With the full k-points, and relaxed only where that promised a gain, this state lies 0.2 meV per Pr or Rh atom below parallel spins. Relaxing this order promised next to no gain, so its structure is the one to which the parallel start relaxed. Most of the moment lies outside the spheres of the atoms that count as magnetic, so these energies aren't couplings between those atoms' spins. The list leaves out the starts that lost their opposed spins, or that were compared only on other k-points, and some higher states. On the structure relaxed from parallel spins, this order lies 0.2 meV per Pr or Rh atom below them with the full k-points, and 0.2 below them with a finer mesh.", "In r²SCAN+rVV10, a gap as narrow as this crystal's is often half the real one, or less."]}}